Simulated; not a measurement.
{"material": "Fm-3m NiSi₂(110) on I4₁/a BaWO₄(001)", "family": "metals on semiconductors and insulators", "design": {"substrate": "BaWO4", "film": "NiSi2", "fit": 1}, "method": "One abrupt interface between two stoichiometric slabs in vacuum, at 0 K, with the film strained to the substrate. Indices are on the axes of each space group's standard setting. Each crystal was relaxed beforehand in r²SCAN+rVV10 in VASP. The learned potential PET-MAD ranked its faces and endings, and with D3 chose the arrangement, and but for magnetic metals and some other magnets set the film's thinning and inner displacements and each slab's far face, which DFT holds as they are. r²SCAN+rVV10 in our DFT code (PAW, 480 eV, dipole correction) relaxed up to 6 Å on each side of the interface, and the same atoms of each slab alone, for up to three pairs of endings. The values are those of the pair with the highest work of separation less the cost of its two cuts, which is the potential's less what the bare slabs gain in DFT. Band edges are those of the unstrained bulk crystals in HSE06, plus any spin–orbit shift from r²SCAN in VASP, lined up by the atoms' potentials in each slab's middle, and followed to the interface along any field there.", "check_against_measurements": {"summary": "The barriers were compared with published measurements on 249 pairs, whatever face was measured and with a pair's two barriers related by its measured gap, and were 0.45 eV off for electrons and 0.53 for holes (root mean square), with the largest misses on wide gaps. Their differences between two substrates under one metal beat predicting none, though for electrons only narrowly without the gaps of over 5 eV, but those between two metals on one substrate didn't: they were 0.44 eV off against 0.38, though 70% of those measured at 0.2 eV or more had the right sign. The works were compared with those of 62 pairs, mostly from liquid drops on ceramics or glass and then raised by 28% (the median by which the solid metals' calculated surface energies exceed their liquids' measured surface tensions), and were 0.76 J/m² too high on average, most of all on nitrides, SiC and diamond, and their differences were worse than predicting none (1.04 against 0.54 J/m²). The dipole is unchecked. Where two metals' barriers were calculated to differ by 0.65 eV or more, the measured difference was typically a third of that, so a ranking of metals is the calculation's, and may not hold in real contacts. The 25 electron barriers that were calculated at 0.6 eV or less, with 1.5 eV or more for holes, were 0.5 eV too low on average. About a fifth of the library was added after this comparison: most of its magnets, ordered alloys and semimetals, every crystal of over 24 atoms, and those with Pr, Nd or a noble gas. Eleven electron barriers with those metals, seven of them Cr's, were then 0.77 eV off, or 0.43 without Cr on BN, which was 2.2 eV too low. Three more were stopped unfinished.", "properties": {"electron barrier": {"bar": "missed, with an error in a change of substrate of 0.63 eV, against a bar of 0.40 and 1.31 for predicting no change", "least_change_taken_as_resolved": "0.65 eV"}, "hole barrier": {"bar": "missed, with an error in a change of substrate of 0.80 eV, against a bar of 0.40 and 1.71 for predicting no change", "least_change_taken_as_resolved": "0.8 eV"}}, "failed": {"a barrier's change between two metals on one substrate": "an error of 0.44 eV, against a bar of 0.40 and 0.38 for predicting no change", "work of separation": "an error in a change of 1.04 J/m², against a bar of 0.45 and 0.54 for predicting no change"}}, "known_limit": "Against measurements of liquid metals on crystals with a gap, this method's works of separation did worse than predicting no change. They are those of ideal, clean faces, and can be many times the measured ones, above all on diamond, SiC and nitrides. Our DFT code often warns that a k-mesh, which is shifted off Γ, lacks the crystal's symmetry. For 107 bulk crystals with that warning, the HSE06 gaps were within 0.1 eV of VASP's. Its effect on the slabs is untested.", "warnings": ["Nothing tests how far the two crystals would react in time, or whether this interface could be grown. Other faces, endings or oxygen contents can give very different values."], "caution": "Some of these results are doubtful; see the notes after them.", "substrate": {"formula": "BaWO4", "space_group": "I4_1/a", "lattice_lengths_A": [5.609, 5.609, 12.56], "face": "(001)", "cells_in_the_ending": 1, "outer_planes_before_relaxing": "O₂, BaW at 1.0 Å, O₂ at 2.0 Å", "on_the_relaxed_bare_face": "each element's outermost atom lies at a depth of 0.0 Å for O, 0.9 Å for Ba and 1.0 Å for W", "hse06_gap_eV": 6.22, "r2scan_rvv10_gap_without_spin_orbit_coupling_eV": 5.19, "spin_orbit_coupling_included": true, "bare_ionisation_energy_eV": 8.03, "bare_electron_affinity_eV": 1.81}, "film": {"formula": "NiSi2", "space_group": "Fm-3m", "lattice_lengths_A": [5.375, 5.375, 5.375], "face": "(110)", "cells_in_the_ending": 1, "outer_planes_before_relaxing": "NiSi₂, NiSi₂ at 1.9 Å", "on_the_relaxed_bare_face": "each element's outermost atom lies at a depth of 0.0 Å for Si and 0.1 Å for Ni", "note": "The lattice lengths are the unstrained crystal's, and the bare levels the strained film's.", "bare_work_function_eV": 4.75}, "fit": "3 cells of NiSi₂(110) on 2 of BaWO₄(001), with [001] along [100], in 62.9 Å² and 135 atoms; the film is strained by +4.4% and −1.6% in the plane and −0.9% along its normal", "values": {"electron_barrier_eV": 1.68, "hole_barrier_eV": 4.53, "work_of_separation_J_per_m2": 0.5, "shortest_distance_across_A": 1.66, "interface_dipole_eV": 1.26}, "standard_errors": {}, "definitions": {"electron_barrier_eV": "The substrate's conduction edge less the Fermi level.", "hole_barrier_eV": "The Fermi level less the substrate's valence edge.", "work_of_separation_J_per_m2": "The energy to part the interface into two relaxed slabs, with the film still strained.", "shortest_distance_across_A": "The shortest distance between an atom of the substrate and one of the film.", "interface_dipole_eV": "How far joining raises the film's levels against the substrate's, from where a common vacuum level puts them."}, "search": ["the learned potential PET-MAD, with D3's dispersion, relaxed 32 placings, and has a work of separation of 0.59 J/m² for this one", "BaWO₄ ends, before relaxing and in one cell of its face, in O₂, BaW at 1.0 Å, O₂ at 2.0 Å", "NiSi₂ ends, before relaxing and in one cell of its face, in NiSi₂, NiSi₂ at 1.9 Å"], "other_endings": [], "bonding": "shortest distance across 1.66 Å (Si–O, the film's atom first); contacts within 1.17 times their covalent radii and 0.7 Å of both atoms' shortest: Si–O 3.2 per nm² at 1.66–1.75 Å, Si–W 1.6 per nm² at 2.68 Å, Ni–Ba 3.2 per nm² at 3.32–3.46 Å, Si–Ba 4.8 per nm² at 3.41–3.70 Å", "structure": {"cell_A": [[5.609, 0.0, 0.0], [0.0, 11.218, 0.0], [0.0, 0.0, 44.8]], "symbols": "O O Ba W O O O O Ba W O O O O Ba W O O O O Ba W O O O O Ba W O O O O Ba W O O O O Ba W O O O O Ba W O O O O Ba W O O O O Ba W O O O O Ba W O O O O Ba W O O Ni Si Si Ni Si Si Ni Si Si Ni Si Si Ni Si Si Ni Si Si Ni Si Si Ni Si Si Ni Si Si Ni Si Si Ni Si Si Ni Si Si Ni Si Si Ni Si Si Ni Si Si Ni Si Si Ni Si Si Ni Si Si Ni Si Si Ni Si Si Ni Si Si", "substrate_atoms": 72, "positions_from_the_learned_potential_A": [[1.21, 3.6, 6.88], [4.38, 2.01, 6.88], [2.81, 11.22, 7.8], [5.61, 2.8, 7.88], [4.8, 4.11, 8.83], [0.81, 1.49, 8.82], [3.53, 1.51, 9.96], [2.08, 4.1, 9.95], [0.0, 0.0, 10.94], [2.81, 2.8, 10.94], [1.51, 2.09, 11.94], [4.1, 3.52, 11.94], [4.1, 0.72, 13.08], [1.51, 4.89, 13.08], [0.0, 2.8, 14.08], [2.8, 0.0, 14.08], [2.09, 1.3, 15.08], [3.52, 4.31, 15.08], [0.72, 4.31, 16.22], [4.89, 1.3, 16.22], [2.8, 2.8, 17.22], [0.0, 0.0, 17.22], [4.31, 4.89, 18.22], [1.3, 0.72, 18.22], [1.3, 3.52, 19.36], [4.31, 2.09, 19.36], [2.8, 0.02, 20.35], [5.6, 2.82, 20.36], [4.88, 4.16, 21.31], [0.7, 1.55, 21.4], [3.58, 1.62, 22.44], [1.97, 4.09, 22.65], [5.49, 11.07, 23.52], [2.94, 2.88, 23.51], [2.01, 1.98, 24.85], [4.32, 3.7, 24.18], [1.21, 9.21, 6.88], [4.38, 7.62, 6.88], [2.81, 5.61, 7.8], [5.61, 8.41, 7.88], [4.8, 9.71, 8.83], [0.81, 7.1, 8.82], [3.53, 7.12, 9.96], [2.08, 9.71, 9.95], [0.0, 5.61, 10.94], [2.81, 8.41, 10.94], [1.51, 7.7, 11.94], [4.1, 9.13, 11.94], [4.1, 6.33, 13.08], [1.51, 10.5, 13.08], [0.0, 8.41, 14.08], [2.8, 5.61, 14.08], [2.09, 6.9, 15.08], [3.52, 9.92, 15.08], [0.72, 9.92, 16.22], [4.89, 6.9, 16.22], [2.8, 8.41, 17.22], [0.0, 5.61, 17.22], [4.31, 10.5, 18.22], [1.3, 6.33, 18.22], [1.3, 9.13, 19.36], [4.31, 7.7, 19.36], [2.79, 5.59, 20.33], [0.01, 8.4, 20.32], [4.95, 9.7, 21.35], [0.71, 7.07, 21.29], [3.22, 7.24, 23.41], [2.68, 10.2, 23.1], [0.06, 5.92, 23.55], [2.55, 8.73, 24.11], [0.8, 8.46, 23.9], [4.14, 9.25, 25.18], [0.38, 11.04, 37.8], [1.89, 1.69, 37.92], [4.48, 1.69, 37.92], [3.19, 1.68, 35.89], [4.58, 11.03, 36.05], [1.79, 11.03, 36.05], [0.39, 11.03, 34.13], [1.77, 1.68, 34.12], [4.61, 1.68, 34.12], [3.19, 1.68, 32.26], [4.6, 11.03, 32.26], [1.78, 11.03, 32.26], [0.39, 11.03, 30.39], [1.81, 1.68, 30.35], [4.57, 1.68, 30.37], [3.18, 1.72, 28.46], [4.56, 11.07, 28.49], [1.89, 11.01, 28.53], [0.47, 11.06, 26.86], [1.67, 1.76, 26.54], [4.74, 1.69, 26.66], [0.38, 3.56, 37.8], [1.89, 5.43, 37.92], [4.48, 5.43, 37.92], [3.19, 5.42, 35.89], [4.58, 3.55, 36.05], [1.79, 3.55, 36.05], [0.39, 3.55, 34.13], [1.77, 5.42, 34.12], [4.61, 5.42, 34.12], [3.19, 5.42, 32.26], [4.6, 3.55, 32.26], [1.78, 3.55, 32.26], [0.38, 3.53, 30.4], [1.74, 5.42, 30.44], [4.64, 5.42, 30.44], [3.18, 5.42, 28.72], [4.57, 3.57, 28.52], [1.8, 3.59, 28.51], [0.37, 3.69, 26.81], [1.96, 5.42, 26.66], [4.42, 5.45, 26.73], [0.38, 7.3, 37.8], [1.89, 9.17, 37.92], [4.48, 9.17, 37.92], [3.19, 9.16, 35.89], [4.58, 7.29, 36.05], [1.79, 7.29, 36.05], [0.39, 7.29, 34.13], [1.77, 9.16, 34.12], [4.61, 9.16, 34.12], [3.19, 9.16, 32.26], [4.6, 7.29, 32.26], [1.78, 7.29, 32.26], [0.39, 7.31, 30.41], [1.81, 9.17, 30.36], [4.59, 9.17, 30.37], [3.23, 9.14, 28.47], [4.56, 7.25, 28.55], [1.83, 7.28, 28.53], [0.39, 7.15, 26.87], [1.67, 9.1, 26.6], [4.8, 9.14, 26.69]], "relaxed_positions_A": [[1.21, 3.6, 6.88], [4.38, 2.01, 6.88], [2.81, 11.22, 7.8], [5.61, 2.8, 7.88], [4.8, 4.11, 8.83], [0.81, 1.49, 8.82], [3.53, 1.51, 9.96], [2.08, 4.1, 9.95], [0.0, 0.0, 10.94], [2.81, 2.8, 10.94], [1.51, 2.09, 11.94], [4.1, 3.52, 11.94], [4.1, 0.72, 13.08], [1.51, 4.89, 13.08], [0.0, 2.8, 14.08], [2.8, 0.0, 14.08], [2.09, 1.3, 15.08], [3.52, 4.31, 15.08], [0.72, 4.31, 16.22], [4.89, 1.3, 16.22], [2.8, 2.8, 17.22], [0.0, 0.0, 17.22], [4.31, 4.89, 18.22], [1.3, 0.72, 18.22], [1.3, 3.52, 19.36], [4.31, 2.09, 19.36], [2.81, 0.02, 20.42], [5.6, 2.83, 20.37], [4.91, 4.17, 21.31], [0.7, 1.55, 21.4], [3.58, 1.68, 22.42], [2.02, 4.14, 22.67], [5.5, 11.08, 23.54], [2.98, 2.91, 23.54], [2.03, 2.03, 24.88], [4.39, 3.67, 24.19], [1.21, 9.21, 6.88], [4.38, 7.62, 6.88], [2.81, 5.61, 7.8], [5.61, 8.41, 7.88], [4.8, 9.71, 8.83], [0.81, 7.1, 8.82], [3.53, 7.12, 9.96], [2.08, 9.71, 9.95], [0.0, 5.61, 10.94], [2.81, 8.41, 10.94], [1.51, 7.7, 11.94], [4.1, 9.13, 11.94], [4.1, 6.33, 13.08], [1.51, 10.5, 13.08], [0.0, 8.41, 14.08], [2.8, 5.61, 14.08], [2.09, 6.9, 15.08], [3.52, 9.92, 15.08], [0.72, 9.92, 16.22], [4.89, 6.9, 16.22], [2.8, 8.41, 17.22], [0.0, 5.61, 17.22], [4.31, 10.5, 18.22], [1.3, 6.33, 18.22], [1.3, 9.13, 19.36], [4.31, 7.7, 19.36], [2.79, 5.6, 20.41], [0.01, 8.4, 20.33], [4.96, 9.71, 21.34], [0.7, 7.06, 21.27], [3.25, 7.26, 23.28], [2.68, 10.28, 23.07], [0.06, 5.96, 23.57], [2.57, 8.76, 24.02], [0.82, 8.49, 23.77], [4.15, 9.24, 25.11], [0.35, 11.02, 37.75], [1.87, 1.67, 37.87], [4.45, 1.67, 37.87], [3.16, 1.66, 35.84], [4.55, 11.01, 36.0], [1.76, 11.01, 36.0], [0.36, 11.01, 34.08], [1.74, 1.66, 34.07], [4.58, 1.66, 34.07], [3.16, 1.66, 32.21], [4.57, 11.01, 32.21], [1.75, 11.01, 32.21], [0.36, 11.0, 30.33], [1.76, 1.66, 30.32], [4.56, 1.65, 30.33], [3.14, 1.69, 28.44], [4.52, 11.02, 28.44], [1.87, 10.98, 28.47], [0.43, 11.04, 26.82], [1.67, 1.72, 26.56], [4.72, 1.64, 26.68], [0.35, 3.54, 37.75], [1.87, 5.41, 37.87], [4.45, 5.41, 37.87], [3.16, 5.4, 35.84], [4.55, 3.53, 36.0], [1.76, 3.53, 36.0], [0.36, 3.53, 34.08], [1.74, 5.4, 34.07], [4.58, 5.4, 34.07], [3.16, 5.4, 32.21], [4.57, 3.53, 32.21], [1.75, 3.53, 32.21], [0.35, 3.51, 30.35], [1.71, 5.4, 30.4], [4.6, 5.4, 30.4], [3.15, 5.39, 28.66], [4.53, 3.55, 28.49], [1.78, 3.56, 28.47], [0.33, 3.61, 26.77], [1.9, 5.39, 26.62], [4.41, 5.43, 26.7], [0.35, 7.28, 37.75], [1.87, 9.14, 37.87], [4.45, 9.15, 37.87], [3.16, 9.14, 35.84], [4.55, 7.27, 36.0], [1.76, 7.27, 36.0], [0.36, 7.27, 34.08], [1.74, 9.14, 34.07], [4.58, 9.14, 34.07], [3.16, 9.14, 32.21], [4.57, 7.27, 32.21], [1.75, 7.27, 32.21], [0.36, 7.29, 30.36], [1.78, 9.13, 30.31], [4.55, 9.14, 30.32], [3.19, 9.1, 28.39], [4.53, 7.22, 28.5], [1.79, 7.24, 28.49], [0.36, 7.14, 26.81], [1.64, 9.07, 26.52], [4.77, 9.1, 26.64]], "largest_force_eV_per_A": 0.078}, "notes_on_the_results": {"warnings": ["The joined cell has rearranged, moving an atom of O in BaWO₄ by 1.3 Å, and another search could end elsewhere."]}, "run_times": ["structure search with the learned potential PET-MAD and D3 (135 atoms): 285 s on 16 vCPUs (AMD EPYC).", "r²SCAN+rVV10 potentials and edges of a bulk crystal in our DFT code (12 atoms): 6 s on 16 vCPUs (AMD EPYC).", "HSE06 band edges of a bulk crystal in our DFT code (12 atoms): 25 s on 16 vCPUs (Intel Xeon).", "r²SCAN+rVV10 relaxation of a slab in our DFT code, 3 runs (63 to 135 atoms): 63 to 528 s each on 16 vCPUs (AMD EPYC).", "r²SCAN+rVV10 single point of a slab in our DFT code, 3 runs (63 to 135 atoms): 73 to 259 s each on 16 vCPUs (AMD EPYC)."]}